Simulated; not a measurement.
{"property": "nucleation of a metal on a surface: a small cluster, flat against heaped", "metal": "Ru", "atoms": 4, "substrate": "bare tetragonal W₂N(001), of the β-Mo₂N type", "series": ["Ru clusters on bare tetragonal W₂N(001), of the β-Mo₂N type, by the number of atoms", "Clusters of 4 atoms on bare tetragonal W₂N(001), of the β-Mo₂N type, by the metal", "Clusters of 4 Ru atoms, by the substrate"], "slab": "The slab was cut from the bulk crystal, with 4 atomic layers. The lowest 2 are held at the bulk's places. Its cell has 96 atoms. This ordered crystal is a model of the cubic phase, whose N atoms are disordered. So a structure in which the slab's atoms have moved far can count some of that gain as binding.", "method": "Plane-wave PAW DFT, with a dipole correction, a 3×3 k-mesh and 0.15 eV of Gaussian smearing, from which the energies are extrapolated to none. PBEsol (cutoff 510 eV) chose the structures. r²SCAN+rVV10 (510 eV) and RPBE (510 eV) relaxed those again wherever they give a value, with no wider search. All are on r²SCAN+rVV10's lattice. In the DFT code each final energy had a search for lower electronic states with collinear spins, which doesn't try every magnetic order. There is no spin–orbit, zero-point or thermal term, and no vibrations were calculated. The free atom is in each method's lowest state, which needn't be the real atom's.", "search": "The learned potentials PET-MAD-S v1.6.0 and PET-OMat-S v1.0.0 (with D3) and a third one relaxed 466 random, grown and altered starts, and any that split or came within 4.3 Å of its periodic image was dropped. PBEsol at 450 eV on a 2×2 k-mesh shifted off Γ began to relax 21 of their low structures, and went on with 6, of which 4 had the full settings. A potential also chose some of the relaxations' steps, but every structure here ends on DFT's own forces (at most 0.06 eV/Å, or 0.08 in the other relaxed methods).", "definitions": "A cluster is heaped if an atom sits on top of others, or stands over 1.2 Å above one and clearly further from the slab, so an upright one counts. Any other is called flat, and can be tilted, puckered or even three-dimensional. Either may be a saddle. One under which a bond of the slab has parted counts apart, as reacted. Reactions, alloying and defects weren't searched for. But for their difference, the energies are of the lower of flat and heaped, and a positive binding is a gain.", "known_errors": "This method missed our own marks against measurements. In r²SCAN+rVV10, dimers' binding on metals had a median error of 47% (0.09 eV; always guessing the measured median gives 34%), too strong in 6 of 14, with the right sign in 10 of 11 changes over 0.1 eV. Lone atoms' binding, nearly all on metals, had a median error of 26% (0.53 eV; always guessing the measured median gives 15%), too strong in 21 of 26, with the right sign in 48 of 62 changes over 0.1 eV. Whether the flat cluster of six is the lower gave the observed wetting in 50 of 59 pairs, and wrongly said 'wets' in 9 and 'does not wet' in 0, while guessing that metals alone are wetted gets 50. No nitride, silica or passivated face was among these. A search of twice the effort from another seed, on 25 random pairs of this sort, ended over 0.1 eV lower for 8 of 129 structures and as much higher for 1 (by at most 1.2 eV, or 11% of that one's binding against free atoms). It found 6 forms that the first hadn't, and missed 3. With a denser mesh (and a metal one layer thicker) or a wider sheet, the binding per atom of 12 clusters of four against free atoms moved by at most 0.09 eV (2%). Heaped less flat moved by at most 0.11 eV (10% of its mean size), but for one case whose new search missed the lowest heap, by 2.0 eV.", "doubts": ["Some of these results are doubtful; see the notes after them."], "energies_eV": {"heaped less flat, for the whole cluster (positive if flat is lower)": {"PBEsol": 0.98, "r²SCAN+rVV10": 0.91, "RPBE": 0.65}, "binding per atom, against lone adatoms": {"PBEsol": 0.21, "r²SCAN+rVV10": 0.18, "RPBE": 0.03}, "binding of the last atom, against a lone adatom": {"PBEsol": 0.52, "r²SCAN+rVV10": 0.47, "RPBE": 0.49}, "energy per atom over the bulk metal": {"PBEsol": 0.95, "r²SCAN+rVV10": 0.86, "RPBE": 0.83}, "binding per atom, against free atoms": {"PBEsol": 6.82, "r²SCAN+rVV10": 5.81, "RPBE": 5.15}, "binding against two clusters, of 2 and 2 atoms": {"PBEsol": 1.4, "r²SCAN+rVV10": 1.14, "RPBE": 1.37}}, "agreement_on_the_sign": {"heaped less flat, for the whole cluster (positive if flat is lower)": "all 3 methods agree", "binding per atom, against lone adatoms": "too close to tell, as a value is within 0.04 eV of zero"}, "reacted_over_the_lowest_intact_in_PBEsol_eV": -2.62, "structures_in_PBEsol": {"surface_cell_ang": [[12.1, 0.0], [0.0, 12.1]], "flat": {"shape": "planar", "raised_atoms": 0, "distances_between_neighbours_ang": [2.64, 2.71, 2.82], "each_atom's_nearest_in_the_slab_ang": ["W 2.46, W 2.53, W 2.56, W 2.81", "W 2.48, W 2.52, W 2.60, W 2.61", "N 1.89", "W 2.43, W 2.50, W 2.66"], "heights_over_the_clean_slab's_highest_atom_but_H_ang": [1.39, 0.93, 1.38, 1.31], "largest_move_of_a_slab_atom_but_H_ang": 0.54, "bader_charge_e": -1.72, "atoms'_Hirshfeld_moments_muB": [0.0, 0.0, 0.0, 0.0], "moment_of_the_cell_muB": 0.0, "work_function_eV": 4.18, "binding_within_the_cluster_lifted_off_and_frozen_eV": 7.39, "binding_of_that_frozen_cluster_to_the_slab_eV": 19.89, "distance_to_its_periodic_image_ang": 6.7, "atoms_from_its_middle_ang": ["Ru 0.12 -2.13 0.14", "Ru -2.74 0.84 -0.32", "Ru -0.09 0.51 0.13", "Ru 2.71 0.77 0.06"], "nearest_slab_atoms_ang": ["N 0.03 1.36 -1.56", "W 1.59 -0.78 -1.42", "W -1.52 -1.05 -1.35", "W 1.75 2.50 -1.47", "W -1.50 2.62 -1.60", "W 1.43 -3.64 -1.47", "W -4.55 -0.60 -1.52", "W -4.49 2.39 -1.50", "W 4.49 -0.47 -1.47", "W -1.46 -3.71 -1.56", "W -3.04 0.93 -3.21", "W 4.56 2.39 -1.56", "N -3.13 -2.29 -1.25", "N 3.11 -2.20 -1.37", "N -3.12 4.05 -1.27"]}, "heaped": {"shape": "three-dimensional", "raised_atoms": 1, "distances_between_neighbours_ang": [2.36, 2.43, 2.43, 2.62, 2.62], "each_atom's_nearest_in_the_slab_ang": ["W 2.46, W 2.54, W 2.63", "W 2.46, W 2.54, W 2.63", "N 1.98", "W 3.35"], "heights_over_the_clean_slab's_highest_atom_but_H_ang": [1.37, 1.37, 1.49, 3.02], "largest_move_of_a_slab_atom_but_H_ang": 0.47, "bader_charge_e": -1.02, "atoms'_Hirshfeld_moments_muB": [0.0, 0.0, 0.0, 0.0], "moment_of_the_cell_muB": 0.0, "work_function_eV": 4.18, "binding_within_the_cluster_lifted_off_and_frozen_eV": 12.25, "binding_of_that_frozen_cluster_to_the_slab_eV": 14.05, "distance_to_its_periodic_image_ang": 9.5, "atoms_from_its_middle_ang": ["Ru 0.90 1.62 -0.44", "Ru -1.62 -0.90 -0.44", "Ru 1.00 -1.00 -0.32", "Ru -0.27 0.27 1.21"], "nearest_slab_atoms_ang": ["N 1.17 -1.17 -2.28", "W -0.35 0.35 -2.14", "W -0.25 3.27 -2.00", "W -3.26 0.25 -2.00", "W -0.51 -2.72 -1.98", "W 2.72 0.51 -1.98", "W -3.36 -2.61 -2.08", "W 2.62 3.37 -2.08", "W 2.64 -2.64 -2.17", "N -1.97 1.97 -1.98"]}, "reacted": {"shape": "planar", "distances_between_neighbours_ang": [2.64, 2.65, 3.05], "each_atom's_nearest_in_the_slab_ang": ["W 2.54, W 2.54, W 2.55, W 2.58, W 2.58", "N 1.96", "W 2.41, W 2.57, W 2.65, W 2.72", "N 1.97"], "heights_over_the_clean_slab's_highest_atom_but_H_ang": [0.66, 0.86, 1.31, 0.84], "slab_bonds_parted": {"N–W": 6}, "largest_move_of_a_slab_atom_but_H_ang": 1.91, "bader_charge_e": -1.7, "atoms'_Hirshfeld_moments_muB": [0.0, 0.0, 0.0, 0.0], "moment_of_the_cell_muB": 0.0, "work_function_eV": 4.27, "distance_to_its_periodic_image_ang": 6.8, "atoms_from_its_middle_ang": ["Ru 0.73 -0.75 -0.26", "Ru 0.75 -3.39 -0.06", "Ru -2.23 2.25 0.40", "Ru 0.76 1.89 -0.08"], "nearest_slab_atoms_ang": ["N 0.78 -5.34 0.10", "N 0.76 3.85 0.12", "W -1.03 -2.31 -1.26", "W 2.53 0.75 -1.25", "W -1.20 0.68 -1.11", "W 2.63 -2.24 -1.15", "W -3.70 3.69 -1.14", "W 0.79 -0.80 -2.84", "W -0.75 3.83 -1.13", "W 2.27 3.88 -1.13", "W -3.90 0.80 -1.19", "W 2.23 -5.39 -1.21", "W -0.75 -5.44 -1.12", "W 0.76 2.20 -2.93", "W 0.70 -3.77 -2.96", "N -2.56 -0.84 -0.93", "N -2.36 5.32 -0.97", "N 4.05 -0.75 -0.87", "N -5.34 2.35 -0.95", "W -2.32 2.25 -3.00"]}}, "lone_adatom": {"binding_against_the_free_atom_eV": {"PBEsol": 6.62, "r²SCAN+rVV10": 5.63, "RPBE": 5.11}, "in_PBEsol": {"each_atom's_nearest_in_the_slab_ang": ["W 2.55, W 2.55, W 2.64, W 2.65"], "heights_over_the_clean_slab's_highest_atom_but_H_ang": [1.35], "largest_move_of_a_slab_atom_but_H_ang": 0.13, "bader_charge_e": -0.54, "atoms'_Hirshfeld_moments_muB": [0.0], "moment_of_the_cell_muB": 0.0, "work_function_eV": 3.89}}, "free_atom's_unpaired_electrons": {"PBEsol": 4.0, "r²SCAN+rVV10": 4.0, "RPBE": 4.0}, "bulk_metal_cohesive_energy_eV": {"PBEsol": 7.77, "r²SCAN+rVV10": 6.67, "RPBE": 5.98}, "clean_slab_in_PBEsol": {"work_function_eV": 4.0}, "other_runs": "Those of the lone adatom, the clean slab and the other references are in this pair's record of two atoms, and each smaller cluster's in its own.", "notes_on_the_results": {"doubts": ["With 1, 2, 3 and 4 Ru a reacted structure lies lower in PBEsol, so the intact ones that the energies use are only metastable.", "The clean slab is magnetic in r²SCAN+rVV10, which may be an artefact, and the energies there include whatever of that magnetism the metal quenches."]}, "run_times": ["relaxations with a learned potential, and not DFT, 5 runs (100 atoms): 1 to 24 s each on one shared H100.", "search for a cluster's structures on the learned potential PET-MAD-S v1.6.0 (100 atoms): 858 s on 8 vCPUs (AMD EPYC).", "search for a cluster's structures on the learned potential PET-OMat-S v1.0.0 (100 atoms): 996 s on 8 vCPUs (AMD EPYC).", "PBEsol points of a first look at a cluster, in the DFT code, 11 runs (100 atoms): 185 to 257 s each on 16 vCPUs (AMD EPYC, Intel Xeon).", "PBEsol points of a first look at a cluster (first steps chosen on PET-OMat-S v1.0.0, corrected to them), in the DFT code, 3 runs (100 atoms): 156 to 197 s each on 16 vCPUs (AMD EPYC, Intel Xeon).", "PBEsol points of a first look at a cluster (first steps chosen on PET-MAD-S v1.6.0, corrected to them), in the DFT code, 7 runs (100 atoms): 205 to 266 s each on 16 vCPUs (AMD EPYC, Intel Xeon).", "PBEsol points that relax a cluster (first steps chosen on PET-OMat-S v1.0.0, corrected to them), in the DFT code (100 atoms): 165 s on 8 vCPUs (AMD EPYC).", "PBEsol points that relax a cluster, in the DFT code, 3 runs (100 atoms): 138 to 347 s each on 8 vCPUs (AMD EPYC).", "PBEsol points that relax a cluster (first steps chosen on PET-MAD-S v1.6.0, corrected to them), in the DFT code, 2 runs (100 atoms): 216 to 314 s each on 8 vCPUs (AMD EPYC).", "PBEsol points that relax a cluster, with the search for lower states, in the DFT code, 2 runs (100 atoms): 432 to 560 s each on 32 vCPUs (AMD EPYC, Intel Xeon).", "PBEsol points that relax a cluster, with the search for lower states (first steps chosen on PET-MAD-S v1.6.0, corrected to them), in the DFT code, 2 runs (100 atoms): 487 to 793 s each on 32 vCPUs (AMD EPYC, Intel Xeon).", "r²SCAN+rVV10 points that relax a cluster, with the search for lower states (first steps chosen on PET-MAD-S v1.6.0, corrected to them), in the DFT code, 2 runs (100 atoms): 1,538 to 1,758 s each on 32 vCPUs (AMD EPYC, Intel Xeon).", "RPBE points that relax a cluster, with the search for lower states (first steps chosen on PET-MAD-S v1.6.0, corrected to them), in the DFT code, 2 runs (100 atoms): 771 to 1,316 s each on 32 vCPUs (AMD EPYC, Intel Xeon).", "PBEsol single points of a cluster lifted off its slab, with the search for lower states, in the DFT code, 2 runs (4 atoms): 99 to 256 s each on 8 vCPUs (AMD EPYC)."]}